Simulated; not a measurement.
{"formula": "Ba5Ta2O9(O2)", "space_group": "C2/c", "property": "elastic stiffness", "method": {"name": "r²SCAN, from the stresses under strains of about 1% with the atoms relaxed, at 0 K", "program": "dft", "known_error": "In our tests of r²SCAN on semiconductors and insulators without moments, the bulk modulus was typically 6% from the measured one (167 crystals), and the shear modulus 4%, mostly too high (57)."}, "notes": ["The constants are the independent ones, in Voigt's notation, with x along a and y in the plane of a and b.", "The first three moduli are a polycrystal's, as Hill's means of Reuss's and Voigt's bounds, and they give the sound speeds and the Debye temperature. The hydrostatic bulk modulus is a single crystal's, in the limit of zero pressure. The minimum conductivity is Cahill's estimate of what vibrations alone would carry in the same solid fully disordered, at high temperature, and isn't the crystal's.", "An elastically stable crystal can still have unstable vibrations.", "The values leave out spin–orbit coupling.", "The remaining notes are on the crystal's structure and ground state.", "In a wide-gap oxide of Ti, V, Nb, Ta, Mo or W, the gap in r²SCAN is typically 0 to 15% below the measured edge of absorption, by our tests."], "structure": {"cell": {"a": 6.081, "b": 10.473, "c": 18.379, "beta": 91.6}, "sites": [["Ba", "4e", 0, 0.1628, 0.25], ["Ba", "8f", 0.0013, 0.4992, 0.3615], ["Ba", "8f", 0.0102, 0.1641, 0.4771], ["Ta", "8f", 0.0086, 0.1674, 0.6702], ["O", "4e", 0, 0.6859, 0.25], ["O", "8f", 0.0271, 0.0067, 0.6234], ["O", "8f", 0.1055, 0.4635, 0.5008], ["O", "8f", 0.2069, 0.2438, 0.8925], ["O", "8f", 0.2187, 0.0972, 0.757], ["O", "8f", 0.2403, 0.256, 0.3722]], "relaxed_in": "r²SCAN", "starting_structure": "a guess, made by putting other elements into another crystal's structure, and relaxing or resizing it with learned potentials"}, "values": {"bulk_modulus_GPa": 83.7, "shear_modulus_GPa": 39.2, "young_modulus_GPa": 102, "poisson_ratio": 0.3, "elastically_stable": true, "elastic_constants_GPa": {"C11": 123, "C12": 56.6, "C13": 56.5, "C22": 120, "C23": 55.2, "C33": 201, "C44": 35.7, "C55": 39.9, "C66": 36.0, "C15": 15.6, "C25": 6.4, "C35": -0.5, "C46": 4.6}, "density_g_per_cm3": 6.95, "hydrostatic_bulk_modulus_GPa": 80.8, "bulk_modulus_bounds_GPa": [80.8, 86.7], "shear_modulus_bounds_GPa": [37.7, 40.7], "universal_anisotropy_index": 0.47, "bulk_over_shear_modulus": 2.14, "young_moduli_along_x_y_z_GPa": [86.7, 88.9, 164], "linear_compressibilities_along_x_y_z_per_TPa": [5.17, 5.08, 2.12], "longitudinal_sound_speed_km_per_s": 4.42, "transverse_sound_speed_km_per_s": 2.37, "mean_sound_speed_km_per_s": 2.65, "debye_temperature_K": 312, "minimum_lattice_thermal_conductivity_W_per_m_K": 0.8}, "ground_state": {"method": "r²SCAN", "program": "dft", "energy_above_hull_meV_per_atom": 0, "magnetic_order": "none"}, "run_times": {"this_property": ["r²SCAN relaxation in a fixed cell for the elastic constants, 9 runs (36 atoms, 30 k-points): from 19 s (3 steps) to 1.9 min (8 steps) on 16 vCPUs (AMD EPYC), summing to 7.9 min."]}}